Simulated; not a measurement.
{"reaction": "RhH(CO)4 + NH2 → Rh(CO)4 + NH3", "what": "Abstraction in the gas: NH2 takes H from Rh.", "about": "One reaction of two uncharged molecules in the gas. The first is a precursor for atomic layer or chemical vapour deposition, a fragment of one or the product of its earlier exchanges, and the other a co-reactant, etchant, by-product or radical that it may meet. Such reactions run where doses overlap, and are only analogues of those on a surface. The reaction was listed by rule, so the same pair may react faster in another way, and its molecules may never have been made. Each is taken as a monomer, though some, such as BH3 and many of Al's, dimerise. Formulas show which atoms are joined, and no multiple bonds.", "method": {"program": "PySCF 2.15.1, in Gaussian basis sets with density fitting. Elements beyond Kr have scalar-relativistic core potentials, and lighter ones no relativity.", "search": "The learned potential OrbMol-v2 searched each molecule's shapes, conformers and spins. It sought the path from random guesses with the bonds half made, and by drawing the free molecules together, and followed each saddle down on both sides. Isomers of one complex are taken to interconvert freely.", "structures": "The lowest few forms of each molecule and the lowest path's saddles were relaxed in ωB97X-D3(BJ), in def2-TZVP with def2-SVP on C and H. So were that path's intermediates, and the reactants' complex and the deepest one where the potential binds them by over 34 kJ/mol, in one whole spin. That functional also gave the harmonic vibrations (by finite differences), the dipoles, the Mayer bond orders and the Hirshfeld charges, whose free atoms are spherical, spin-restricted Hartree–Fock ones.", "energies": "Single points on those structures in def2-TZVPD, with no counterpoise correction. ωB97M-V is the main method, and each molecule has the spin that is lowest in it. Open shells are unrestricted, and so is a singlet saddle, pair's complex or molecule with a partly filled d shell, where ωB97X-D3(BJ) finds that lower. Those states were tested for stability only in that functional, from which the others start. The d⁰ molecules of Cr, Ru and Os were tested too, unless a doubt says otherwise, but are taken as open shells only where all four functionals prefer that by 8 kJ/mol or more, since exact exchange favours it. Other singlet molecules are restricted and untested. r²SCAN has no exact exchange, and usually puts barriers too low. Spin–orbit coupling is left out, but for the levels of free O, OH and halogen atoms, which are from separate first-order PBE0 runs in our DFT code.", "CCSD(T)": "On restricted Hartree–Fock orbitals with a frozen core, in def2-TZVPP, plus MP2's change on going to def2-QZVPP. It isn't extrapolated to a complete basis. Transition metals' outer s and p shells, and the d shells of Ga to Br and In to I, are correlated in these valence bases with no counterpoise correction, which overbinds their saddles and complexes (by up to 26 kJ/mol, or 39%, in a few tests in MP2).", "thermal_terms": "Ideal gases at 1 bar, of rigid rotors with unscaled harmonic vibrations, each in one conformer. The entropy of modes under about 100 cm⁻¹ is damped by Grimme's formula. All the methods share these terms.", "rates": "Transition-state theory from the free reactants over each saddle, with Eckart's tunnelling. That is in series with their meeting, as hard spheres 5 Å across, and with the products' parting, by detailed balance with such a meeting (or for a single product, with its falling apart at kT/h). They're forward rates, in the limit of high pressure, with any complex in a steady state. An error of 10 kJ/mol changes one eightfold at 300 °C. The shared entropies' error can be tenfold too, and isn't in the spread."}, "known_errors": ["Against measurements on small molecules, ωB97M-V missed three of our five marks. Its reaction enthalpies are off by 7 kJ/mol on average (8%) in 27 cases with no transition metal, which passed, and by 20 (24%) in 14 with one, which missed. Its 16 rates of abstraction are off threefold on average, which passed. Its 12 other rates are off twentyfold, and their changes between like cases by 106%, which missed. The worst are its only two of transition metals: Ti(NMe2)4 with NH3 is ten million times too slow, for no known reason, and Fe(CO)4 with H2, which changes spin, 20,000 times too fast. Its 20 activation energies are off by 7 kJ/mol (42%), which missed. In that order CCSD(T), which lacks that Ti case, is off by 6%, 16%, elevenfold, eightfold and 21%. Four more cases have no calculated rate. Nearly all the rates are of silanes and germanes, and none is of Mo, W, Ru, Rh or Ir, nor of an exchange between centres, a silylation, an addition to an oxo or a transfer of O.", "In 47 random cases with a rate, most of them small, a separate search from other random starts gave one over ten times higher in 1 (2%), by 300,000 times, and over ten times lower in 2.", "DFT refines only the potential's lowest saddle for a stage, unless that fails. "], "molecules": {"RhH(CO)4": {"spin": "singlet", "reacting_bonds": ["Rh–H 1.58 Å, order 0.78"], "charges_e": ["Rh +0.16"], "dipole_D": 0.74, "symmetry_number": 3}, "NH2": {"spin": "doublet", "dipole_D": 1.95, "symmetry_number": 2}, "Rh(CO)4": {"spin": "doublet", "charges_e": ["Rh +0.12"], "dipole_D": 0.0, "symmetry_number": 4}, "NH3": {"spin": "singlet", "reacting_bonds": ["N–H 1.01 Å, order 1.00"], "charges_e": ["N -0.33"], "dipole_D": 1.7, "symmetry_number": 3}}, "reaction_enthalpy_at_298_K_kJ_mol": {"ωB97M-V": -159.0, "PW6B95-D3(BJ)": -171.4, "PBE0-D3(BJ)": -164.0, "r²SCAN-D4": -151.5, "CCSD(T)": -153.9, "range": "19.9 kJ/mol, 12% of their mean size", "signs": "agree"}, "of_which_zero_point_kJ_mol": 15.9, "reaction_entropy_at_298_K_J_mol_K": 3.6, "ωB97M-V_reaction_free_energy_at_1_bar_kJ_mol": {"100 °C": -160.2, "200 °C": -160.3, "300 °C": -160.2, "400 °C": -159.9}, "paths": [{"whole_spin": "doublet", "tries": 312, "path": "The lowest found. A lower one may exist.", "stages": [{"saddle_between": "the reactants' complex and the products' complex, by descents in DFT", "imaginary_mode_cm-1": "83i", "enthalpy_over_the_free_reactants_at_298_K_kJ_mol": {"ωB97M-V": -2.1, "PW6B95-D3(BJ)": -4.7, "PBE0-D3(BJ)": -7.7, "r²SCAN-D4": -9.4, "range": "7.3 kJ/mol, of values near zero", "signs": "agree"}, "of_which_zero_point_kJ_mol": 4.5, "entropy_at_298_K_J_mol_K": -119.7, "parting": ["Rh–H 1.59 Å, order 0.69"], "forming": ["N–H 1.95 Å, order 0.11"], "charge_on_the_first_reactants_atoms_e": 0.0, "spin_on_them": 0.11, "structure_Å": "Rh 0.00 0.00 0.00; C -1.89 -0.50 -0.08; O -2.99 -0.79 -0.07; C 0.32 0.17 -1.95; O 0.50 0.26 -3.07; C 1.29 -1.44 0.36; O 2.02 -2.27 0.62; C 0.47 1.83 0.49; O 0.73 2.88 0.84; H -0.26 -0.16 1.56; N -0.34 0.20 3.48; H 0.62 0.54 3.52; H -0.89 1.06 3.36"}], "lowest_complexes_found": [{"what": "the reactants' complex", "enthalpy_over_the_free_reactants_at_298_K_kJ_mol": {"ωB97M-V": -7.0, "PW6B95-D3(BJ)": -7.4, "PBE0-D3(BJ)": -6.9, "r²SCAN-D4": -8.7, "range": "1.8 kJ/mol, of values near zero", "signs": "agree"}, "entropy_at_298_K_J_mol_K": -102.9, "parting": ["Rh–H 1.58 Å, order 0.78"], "forming": ["N–H 4.47 Å, order 0.00"], "charge_on_the_first_reactants_atoms_e": 0.01, "spin_on_them": 0.04}]}], "rates": {"°C": [100, 200, 300, 400], "log10_rate_constant_cm3_per_molecule_and_s": {"ωB97M-V": [-12.5, -12.5, -12.4, -12.4], "PW6B95-D3(BJ)": [-12.1, -12.2, -12.2, -12.2], "PBE0-D3(BJ)": [-11.7, -11.8, -11.9, -12.0], "r²SCAN-D4": [-11.5, -11.7, -11.8, -11.8], "range": [1.0, 0.8, 0.6, 0.6]}, "ωB97M-V_log10_chance_per_collision": [-3.2, -3.3, -3.3, -3.3], "ωB97M-V_limited_at_300_°C_by": "a saddle", "ωB97M-V_tunnelling_factor_at_the_highest_saddle": [1.0, 1.0, 1.0, 1.0]}, "doubts": ["Some of these results are doubtful; see the notes after them."], "notes_on_the_results": {"doubts": ["Its highest saddle lies below the free reactants in electronic energy, where transition-state theory overstates the rate. No barrier was sought on the way into the complex before it."]}, "run_times": ["search over shapes, conformers and spins, with the learned potential OrbMol-v2, 4 runs (3 to 10 atoms): 9 to 42 s each on 4 vCPUs (AMD EPYC, Intel Xeon).", "ωB97X-D3(BJ) relaxations and vibrations, and single points in four functionals, in PySCF, 2 runs (9 to 10 atoms): 623 to 770 s each on 8 vCPUs (AMD EPYC).", "ωB97X-D3(BJ) relaxations and vibrations, and single points in four functionals, in PySCF, 2 runs (3 to 4 atoms): 12 to 16 s each on 4 vCPUs (AMD EPYC).", "search for a reaction's path, with the learned potential OrbMol-v2, 2 runs (13 atoms): 282 to 535 s each on 16 vCPUs (AMD EPYC).", "ωB97X-D3(BJ) saddle search and vibrations, and single points in four functionals, in PySCF (13 atoms): 5,081 s on 8 vCPUs (Intel Xeon).", "ωB97X-D3(BJ) relaxation of a complex, its vibrations, and single points in four functionals, in PySCF (13 atoms): 2,347 s on 8 vCPUs (AMD EPYC).", "CCSD(T) in a triple-zeta basis, and MP2 in that and a quadruple-zeta one, in PySCF (10 atoms): 1,965 s on 16 vCPUs (AMD EPYC).", "CCSD(T) in a triple-zeta basis, and MP2 in that and a quadruple-zeta one, in PySCF, 2 runs (3 to 4 atoms): 8 to 11 s each on 4 vCPUs (AMD EPYC).", "CCSD(T) in a triple-zeta basis, and MP2 in that and a quadruple-zeta one, in PySCF (9 atoms): 8,027 s on 32 vCPUs (AMD EPYC)."]}